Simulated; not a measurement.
{"reaction": "Cu(iPr-amd) + SiH2Cl2 → CuH + SiHCl2N(C(CH3)(NCH(CH3)2))(CH(CH3)2)", "what": "Exchange of ligands in the gas: iPr-amd on Cu changes places with H on the Si of SiH2Cl2.", "abbreviations": {"iPr-amd": "N,N'-diisopropylacetamidinate, C8H17N2"}, "about": "One reaction of two uncharged molecules in the gas. The first is a precursor for atomic layer or chemical vapour deposition, a fragment of one or the product of its earlier exchanges, and the other a co-reactant, etchant, by-product or radical that it may meet. Such reactions run where doses overlap, and are only analogues of those on a surface. The reaction was listed by rule, so the same pair may react faster in another way, and its molecules may never have been made. Each is taken as a monomer, though some, such as BH3 and many of Al's, dimerise. Formulas show which atoms are joined, and no multiple bonds.", "method": {"program": "PySCF 2.15.1, in Gaussian basis sets with density fitting. Elements beyond Kr have scalar-relativistic core potentials, and lighter ones no relativity.", "search": "The learned potential OrbMol-v2 searched each molecule's shapes, conformers and spins. It sought the path from random guesses with the bonds half made, and by drawing the free molecules together, and followed each saddle down on both sides. Isomers of one complex are taken to interconvert freely.", "structures": "The lowest few forms of each molecule and the lowest path's saddles were relaxed in ωB97X-D3(BJ), in def2-TZVP with def2-SVP on C and H. So were that path's intermediates, and the reactants' complex and the deepest one where the potential binds them by over 34 kJ/mol, in one whole spin. That functional also gave the harmonic vibrations (by finite differences), the dipoles, the Mayer bond orders and the Hirshfeld charges, whose free atoms are spherical, spin-restricted Hartree–Fock ones.", "energies": "Single points on those structures in def2-TZVPD, with no counterpoise correction. ωB97M-V is the main method, and each molecule has the spin that is lowest in it. Open shells are unrestricted, and so is a singlet saddle, pair's complex or molecule with a partly filled d shell, where ωB97X-D3(BJ) finds that lower. Those states were tested for stability only in that functional, from which the others start. The d⁰ molecules of Cr, Ru and Os were tested too, unless a doubt says otherwise, but are taken as open shells only where all four functionals prefer that by 8 kJ/mol or more, since exact exchange favours it. Other singlet molecules are restricted and untested. r²SCAN has no exact exchange, and usually puts barriers too low. Spin–orbit coupling is left out, but for the levels of free O, OH and halogen atoms, which are from separate first-order PBE0 runs in our DFT code.", "thermal_terms": "Ideal gases at 1 bar, of rigid rotors with unscaled harmonic vibrations, each in one conformer. The entropy of modes under about 100 cm⁻¹ is damped by Grimme's formula. All the methods share these terms.", "rates": "Transition-state theory from the free reactants over each saddle, with Eckart's tunnelling. That is in series with their meeting, as hard spheres 5 Å across, and with the products' parting, by detailed balance with such a meeting (or for a single product, with its falling apart at kT/h). They're forward rates, in the limit of high pressure, with any complex in a steady state. An error of 10 kJ/mol changes one eightfold at 300 °C. The shared entropies' error can be tenfold too, and isn't in the spread."}, "known_errors": ["Against measurements on small molecules, ωB97M-V missed three of our five marks. Its reaction enthalpies are off by 7 kJ/mol on average (8%) in 27 cases with no transition metal, which passed, and by 20 (24%) in 14 with one, which missed. Its 16 rates of abstraction are off threefold on average, which passed. Its 12 other rates are off twentyfold, and their changes between like cases by 106%, which missed. The worst are its only two of transition metals: Ti(NMe2)4 with NH3 is ten million times too slow, for no known reason, and Fe(CO)4 with H2, which changes spin, 20,000 times too fast. Its 20 activation energies are off by 7 kJ/mol (42%), which missed. In that order CCSD(T), which lacks that Ti case, is off by 6%, 16%, elevenfold, eightfold and 21%. Four more cases have no calculated rate. Nearly all the rates are of silanes and germanes, and none is of Mo, W, Ru, Rh or Ir, nor of an exchange between centres, a silylation, an addition to an oxo or a transfer of O.", "In 47 random cases with a rate, most of them small, a separate search from other random starts gave one over ten times higher in 1 (2%), by 300,000 times, and over ten times lower in 2.", "DFT refines only the potential's lowest saddle for a stage, unless that fails. "], "molecules": {"Cu(iPr-amd)": {"spin": "singlet", "reacting_bonds": ["Cu–N 2.02 Å, order 0.49; summed over that group's 2 donor atoms, 0.97"], "charges_e": ["Cu +0.36"], "dipole_D": 0.46, "symmetry_number": 2}, "SiH2Cl2": {"spin": "singlet", "reacting_bonds": ["Si–H 1.47 Å, order 0.94"], "charges_e": ["Si +0.35"], "dipole_D": 1.23, "symmetry_number": 2}, "CuH": {"spin": "singlet", "reacting_bonds": ["Cu–H 1.49 Å, order 1.02"], "charges_e": ["Cu +0.20"], "dipole_D": 3.02, "symmetry_number": 1}, "SiHCl2N(C(CH3)(NCH(CH3)2))(CH(CH3)2)": {"spin": "singlet", "reacting_bonds": ["Si–N 1.80 Å, order 0.91; summed over that group's 2 donor atoms, 1.51"], "charges_e": ["Si +0.34"], "dipole_D": 6.97, "symmetry_number": 1}}, "reaction_enthalpy_at_298_K_kJ_mol": {"ωB97M-V": -33.3, "PW6B95-D3(BJ)": -33.2, "PBE0-D3(BJ)": -34.9, "r²SCAN-D4": -25.3, "range": "9.6 kJ/mol, 30% of their mean size", "signs": "agree"}, "of_which_zero_point_kJ_mol": -2.7, "reaction_entropy_at_298_K_J_mol_K": -37.1, "ωB97M-V_reaction_free_energy_at_1_bar_kJ_mol": {"100 °C": -19.4, "200 °C": -15.8, "300 °C": -12.3, "400 °C": -8.9}, "paths": [{"whole_spin": "singlet", "tries": 280, "path": "The lowest found. A lower one may exist.", "stages": [{"saddle_between": "the reactants' complex and the products' complex, by descents on the potential, whose saddle is like this one", "imaginary_mode_cm-1": "164i", "enthalpy_over_the_free_reactants_at_298_K_kJ_mol": {"ωB97M-V": -5.8, "PW6B95-D3(BJ)": -10.0, "PBE0-D3(BJ)": -17.9, "r²SCAN-D4": -39.5, "range": "33.7 kJ/mol, 184% of their mean size", "signs": "agree"}, "of_which_zero_point_kJ_mol": 6.0, "entropy_at_298_K_J_mol_K": -196.2, "parting": ["Cu–N 1.88 Å, order 0.64; summed over that group's 2 donor atoms, 0.69", "Si–H 1.69 Å, order 0.42"], "forming": ["Cu–H 1.55 Å, order 0.46", "Si–N 2.54 Å, order 0.25"], "other_bonds_between_the_two": ["Cu–Si 2.29 Å, order 0.64"], "charge_on_the_first_reactants_atoms_e": 0.14, "structure_Å": "Cu 0.00 0.00 0.00; C -3.43 -1.05 -1.82; H -3.54 -2.01 -2.34; H -4.20 -1.01 -1.03; H -3.65 -0.24 -2.53; C -2.06 -0.88 -1.21; N -1.02 -1.64 -1.52; C -1.05 -2.43 -2.76; H -1.86 -2.04 -3.40; C 0.24 -2.20 -3.56; H 0.37 -1.13 -3.77; H 0.19 -2.74 -4.52; H 1.12 -2.56 -3.01; C -1.35 -3.91 -2.51; H -2.30 -4.03 -1.97; H -1.42 -4.46 -3.46; H -0.57 -4.38 -1.90; N -1.86 0.09 -0.30; C -2.91 0.84 0.35; H -3.74 1.04 -0.36; C -3.47 0.08 1.55; H -4.27 0.65 2.06; H -2.67 -0.11 2.28; H -3.88 -0.90 1.26; C -2.35 2.20 0.77; H -3.11 2.82 1.27; H -1.51 2.05 1.48; H -1.96 2.75 -0.10; Cl -1.34 -3.05 1.07; Si 0.45 -2.20 0.47; H 1.10 -2.24 1.81; H 1.32 -0.80 0.10; Cl 1.60 -3.49 -0.61"}], "lowest_complexes_found": [{"what": "the products' complex", "enthalpy_over_the_free_reactants_at_298_K_kJ_mol": {"ωB97M-V": -132.5, "PW6B95-D3(BJ)": -127.4, "PBE0-D3(BJ)": -131.1, "r²SCAN-D4": -148.7, "range": "21.3 kJ/mol, 16% of their mean size", "signs": "agree"}, "entropy_at_298_K_J_mol_K": -185.2, "parting": ["Cu–N 1.97 Å, order 0.40", "Si–H 3.79 Å, order 0.00"], "forming": ["Cu–H 1.51 Å, order 0.98", "Si–N 1.72 Å, order 1.08"], "charge_on_the_first_reactants_atoms_e": 0.2}, {"what": "the reactants' complex", "enthalpy_over_the_free_reactants_at_298_K_kJ_mol": {"ωB97M-V": -87.3, "PW6B95-D3(BJ)": -93.5, "PBE0-D3(BJ)": -94.5, "r²SCAN-D4": -96.5, "range": "9.2 kJ/mol, 10% of their mean size", "signs": "agree"}, "entropy_at_298_K_J_mol_K": -191.9, "parting": ["Cu–N 1.91 Å, order 0.59", "Si–H 1.48 Å, order 0.93"], "forming": ["Cu–H 2.59 Å, order 0.03", "Si–N 1.92 Å, order 0.73"], "other_bonds_between_the_two": ["Cu–Cl 2.20 Å, order 0.59"], "charge_on_the_first_reactants_atoms_e": 0.33}]}], "rates": {"°C": [100, 200, 300, 400], "log10_rate_constant_cm3_per_molecule_and_s": {"ωB97M-V": [-15.9, -15.9, -15.9, -15.9], "PW6B95-D3(BJ)": [-15.3, -15.5, -15.6, -15.6], "PBE0-D3(BJ)": [-14.2, -14.6, -14.8, -15.0], "r²SCAN-D4": [-11.2, -12.2, -12.9, -13.3], "range": [4.7, 3.7, 3.0, 2.6]}, "ωB97M-V_log10_chance_per_collision": [-6.3, -6.4, -6.5, -6.5], "ωB97M-V_limited_at_300_°C_by": "a saddle", "ωB97M-V_tunnelling_factor_at_the_highest_saddle": [1.0, 1.0, 1.0, 1.0]}, "doubts": ["Some of these results are doubtful; see the notes after them."], "notes_on_the_results": {"doubts": ["Its highest saddle lies below the free reactants in electronic energy, where transition-state theory overstates the rate. No barrier was sought on the way into the complex before it."]}, "run_times": ["search over shapes, conformers and spins, with the learned potential OrbMol-v2, 2 runs (28 to 31 atoms): 116 to 250 s each on 16 vCPUs (AMD EPYC).", "ωB97X-D3(BJ) relaxations and vibrations, and single points in four functionals, in PySCF, 3 runs (2 to 31 atoms): 14 to 3,857 s each on 16 vCPUs (AMD EPYC).", "search over shapes, conformers and spins, with the learned potential OrbMol-v2, 2 runs (2 to 5 atoms): 10 to 13 s each on 4 vCPUs (AMD EPYC, Intel Xeon).", "ωB97X-D3(BJ) relaxations and vibrations, and single points in four functionals, in PySCF (5 atoms): 66 s on 4 vCPUs (AMD EPYC).", "search for a reaction's path, with the learned potential OrbMol-v2, 2 runs (33 atoms): 2,500 to 3,142 s each on 16 vCPUs (AMD EPYC).", "ωB97X-D3(BJ) saddle search and vibrations, and single points in four functionals, in PySCF (33 atoms): 5,073 s on 16 vCPUs (AMD EPYC).", "ωB97X-D3(BJ) relaxation of a complex, its vibrations, and single points in four functionals, in PySCF, 2 runs (33 atoms): 6,487 to 8,211 s each on 16 vCPUs (AMD EPYC)."]}